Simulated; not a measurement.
{"series": "Adsorption of Hf(NMe2)4 on GaN(0001)", "what_changes": "how the surface is ended", "about": "These values are gathered from the members' own records, and the series may have further members that aren't given here. A pair of members is compared in the methods that have both. The methods disagree on it if two put it in opposite orders, each by more than any stated margin, and it's otherwise too close to tell if one is within that margin. Signs are counted likewise. A percentage is null where the mean size is within the margin. Agreement between methods doesn't show that they're right.", "quantities": [{"quantity": "adsorption energy, in eV", "methods_and_checks": ["Plane-wave PAW DFT, with one adsorbate in a periodic slab's cell. A learned potential proposed the poses, r²SCAN+rVV10 relaxed the best, and the other functionals took its lowest structure, which they relaxed again on metals and left as it was elsewhere, so another form may be lower in them. Each value is for the lowest structure found in which the adsorbate stays whole, counted from the clean slab and the free adsorbate, and is negative for binding. A member that reacted in every start, or in effect in its lowest structure, is missing. Reactions weren't searched for and no barrier was calculated, so a member with no remark on a lower product may be only metastable too. Members can also differ in their cell, as each one's coverage shows, and unlike surfaces in their slab's thickness and in how fully they're ended."], "members": [{"member": "GaN(0001), with three Cl for every four top Ga atoms", "note": "1.0 per nm²; no bond to the surface; its class is unchecked against measurements; its own record has a doubt", "r²SCAN+rVV10": -0.73, "rev-vdW-DF2": -0.68, "RPBE-D3": -0.8, "HSE06-D3": -0.8}, {"member": "GaN(0001), with three F for every four top Ga atoms", "note": "1.0 per nm²; Hf bonded to the surface's F at 2.14 Å, with 2 Hf–N bonds much stretched, with 8 Ga–F bonds of the slab opened; its class is unchecked against measurements; its own record has a doubt", "r²SCAN+rVV10": -5.23, "rev-vdW-DF2": -4.34, "RPBE-D3": -4.3, "HSE06-D3": -5.21, "ωB97M-V": -5.36}, {"member": "GaN(0001), with H on three in four of the top Ga atoms", "note": "1.0 per nm²; Hf bonded to the surface's H at 2.08 Å; its class is unchecked against measurements", "r²SCAN+rVV10": -2.79, "rev-vdW-DF2": -2.21, "RPBE-D3": -2.36, "HSE06-D3": -3.07, "ωB97M-V": -3.08}, {"member": "GaN(0001), with NH₂ on three in four of the top Ga atoms and NH₃ on the rest", "note": "1.0 per nm²; no bond to the surface; its class is unchecked against measurements", "r²SCAN+rVV10": -0.75, "rev-vdW-DF2": -0.6, "RPBE-D3": -0.71, "HSE06-D3": -0.77, "ωB97M-V": -0.82}, {"member": "GaN(0001), with OH on three in four of the top Ga atoms and H₂O on the rest", "note": "1.0 per nm²; Hf bonded to the surface's O at 2.40 Å, hydrogen-bonded; counted from a metastable form of the clean slab; the search also met a lower product of a reaction, at -3.49 eV in r²SCAN+rVV10; its class is unchecked against measurements", "r²SCAN+rVV10": -1.17, "rev-vdW-DF2": -0.86, "RPBE-D3": -0.9, "HSE06-D3": -1.09, "ωB97M-V": -1.08}], "agreement": {"margin": 0.05, "all methods": {"on_each_member's_sign": {"agree": 5, "disagree": 0}, "on_each_pair's_order": {"agree": 9, "disagree": 0, "too_close_to_tell": 1}}, "rev-vdW-DF2 against r²SCAN+rVV10": {"on_each_member's_sign": {"agree": 5, "disagree": 0}, "on_each_pair's_order": {"agree": 9, "disagree": 0, "too_close_to_tell": 1}, "mean_difference": 0.396, "mean_absolute_difference_as_percent_of_the_mean_size": 18.6, "mean_absolute_difference_in_changes_between_members_as_percent_of_their_mean_size": 19.1}, "RPBE-D3 against r²SCAN+rVV10": {"on_each_member's_sign": {"agree": 5, "disagree": 0}, "on_each_pair's_order": {"agree": 9, "disagree": 0, "too_close_to_tell": 1}, "mean_difference": 0.32, "mean_absolute_difference_as_percent_of_the_mean_size": 16.3, "mean_absolute_difference_in_changes_between_members_as_percent_of_their_mean_size": 21.6}, "HSE06-D3 against r²SCAN+rVV10": {"on_each_member's_sign": {"agree": 5, "disagree": 0}, "on_each_pair's_order": {"agree": 9, "disagree": 0, "too_close_to_tell": 1}, "mean_difference": -0.054, "mean_absolute_difference_as_percent_of_the_mean_size": 4.4, "mean_absolute_difference_in_changes_between_members_as_percent_of_their_mean_size": 7.3}, "ωB97M-V against r²SCAN+rVV10": {"on_each_member's_sign": {"agree": 4, "disagree": 0}, "on_each_pair's_order": {"agree": 6, "disagree": 0}, "mean_difference": -0.1, "mean_absolute_difference_as_percent_of_the_mean_size": 5.8, "mean_absolute_difference_in_changes_between_members_as_percent_of_their_mean_size": 8.0}}}]}